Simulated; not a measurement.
{"formula": "FrLiMnS2", "space_group": "I-4m2", "property": "orbital make-up of the electronic states", "method": {"name": "r²SCAN+rVV10, with Löwdin's projections of the states", "program": "our DFT code", "known_error": "In our tests on 61 crystals, our DFT code and VASP agreed within 0.05 eV on a centre and 1 point on a share nine times in ten, but another choice of orbitals often changes a share by 10 to 60% of itself, and typically moves a centre by 0.1 eV, or by 0.3 for an early metal's d and 0.7 for a metal's p."}, "notes": ["Our DFT code projects the states on free atoms' orbitals, made orthogonal by Löwdin's method, and our own script averages over energy, so counts and shares are approximate.", "A shell's centre is the mean energy of the middle 80% of its filled states, over all its element's atoms, and its marks are the means around their 10% and 90% points. Its count includes its share of the bonds, so a formally empty shell has one too.", "Energies are from the valence-band top, and states are counted down to −12 eV, or −17 for S 3p. A shell may have gaps between its marks, so its centre is a mean and needn't be a level. Weight in a distant band can pull a mark far out, and the centre too.", "The shares of the highest filled and the lowest empty state are means over any states that are degenerate with them. Those within 0.3 eV can differ, since a flatter band nearby can outweigh that state.", "The rest of the states lies in shells that aren't named, such as most elements' outer s, or in no orbital, as between the atoms. Most metals' empty p shells aren't projected on, so their neighbours' counts and shares take in part of that weight.", "The values leave out spin–orbit coupling.", "The remaining notes are on the crystal's structure and ground state.", "Nearly all the compounds of Fr from which the hull is built are copies of like elements' compounds, so a missing competing phase is likelier than usual.", "Without a U, the gap in r²SCAN+rVV10 of a compound with moments on an open d shell can be several times too narrow.", "r²SCAN+rVV10 can choose the wrong magnetic order, or give one to a crystal that really has none."], "structure": {"cell": {"a": 4.132, "c": 14.142}, "sites": [["Fr", "2a", 0, 0, 0], ["Li", "2c", 0, 0.5, 0.25], ["Mn", "2d", 0, 0.5, 0.75], ["S", "4e", 0, 0, 0.3394]], "relaxed_in": "r²SCAN+rVV10", "starting_structure": "a guess, made by putting other elements into another crystal's structure, with its cell estimated from like compounds, by learned potentials and a fit to DFT's volumes"}, "values": {"filled_shells": {"Mn 3d": {"electrons_per_atom": 5.4, "centre_eV": -2.34, "lower_mark_eV": -3.5, "upper_mark_eV": -0.6}, "S 3p": {"electrons_per_atom": 5.2, "centre_eV": -2.33, "lower_mark_eV": -3.8, "upper_mark_eV": -0.7}}, "shares_within_0.3_eV_of_the_valence_band_top_percent": {"S 3p": 59, "Mn 3d": 36, "the rest": 5}, "shares_within_0.3_eV_of_the_conduction_band_bottom_percent": {"Mn 3d": 65, "S 3p": 2, "the rest": 32}, "shares_of_the_highest_filled_state_percent": {"S 3p": 65, "Mn 3d": 32, "the rest": 3}, "shares_of_the_lowest_empty_state_percent": {"Mn 3d": 62, "the rest": 38}}, "ground_state": {"method": "r²SCAN+rVV10", "program": "our DFT code", "energy_above_hull_meV_per_atom": 0, "magnetic_order": "antiferromagnetic"}, "run_times": {"this_property": ["Our DFT code, r²SCAN+rVV10 single point with density of states (10 atoms, 5×5×5 k-mesh, 10×10×10 k-mesh for the density of states, spin-polarised): 47 s on 16 vCPUs (Intel Xeon)."]}}